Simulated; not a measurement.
{"title": "Ordered monolayers of R–PO(OH)₂ (R = 1H,1H,2H,2H-perfluorohexyl) on bare W(110)", "method": "Plane-wave PAW DFT in VASP 6.6.1, at 0 K with no vibrations. rev-vdW-DF2 relaxed the structures, and r²SCAN+rVV10, optB88-vdW and BEEF-vdW are single points on those. The three vdW-DFs use VASP's recommended PAW datasets at 500 eV, and r²SCAN+rVV10 harder ones at 600 eV. The single points have real-space projectors, a dipole correction and on a metal a finer mesh of k-points than the relaxations. Smearing is Gaussian, of 0.15 eV on a metal and otherwise 0.03, and energies are extrapolated to none. At each density, rigid molecules with extended chains were packed from random starts, the learned potential PET-MAD-S with D3 relaxed and varied the best of those, and DFT relaxed the lowest few. The free molecule is the lowest of up to four conformers, with its chain extended. A second search on the potential began from the lowest arrangements of the heads and their protons that it had found with ethyl tails.", "known_errors": "This kind of calculation missed our marks against measured monolayers, each of which was compared at its measured density, or else at the one with the lowest energy per molecule. For 33 layers the change of work function was off by 0.5 to 0.6 eV (69 to 87%, by the functional), mostly too negative, which is about as poor as guessing one value. Only 8 of those were measured from a clean face, and there rev-vdW-DF2 was off by 0.4 eV (56%). The tilts of 22 were off by 23° (109%), mostly too large. The thicknesses of 13 were off by 18%, and the densities of 18 by 19%, both mostly too small. The energies are unchecked. A second, harder search of 55 random layers found a packing over 0.1 eV lower for 3 of them, by up to 0.3 eV (16%). It moved their changes of work function, which depend strongly on the packing, by about 0.14 eV (12%) on average, and by up to 1.6 eV. Finer k-points moved 16 layers' energies by at most 0.02 eV (0.3% on average). The layer is a perfect crystal with at most three molecules in its cell, on a flat face. So small a cell can space the heads unevenly, which overstates a layer's crowding. A real layer has disordered chains, domains and pinholes, and may rebuild the face, as thiolates do on Cu, Ag and Au by binding adatoms. The search started from the stated form of the head, with acidic protons free to move, so another form may be lower. No barrier to forming the layer, or to its falling apart, was calculated. The energies leave out the entropy that a gas loses on binding, and any solvent, so they don't by themselves say which density forms. ", "face": {"name": "bare W(110)", "made": "The slab was cut from the bulk crystal, with 4 atomic layers. The lowest 2 are held at the bulk's places. It keeps the lattice constants of r²SCAN+rVV10, and was relaxed again in each layer's own cell."}, "molecule": {"formula": "C₆H₆F₉O₃P", "smiles": "OP(=O)(O)CCC(F)(F)C(F)(F)C(F)(F)C(F)(F)F", "R": "1H,1H,2H,2H-perfluorohexyl"}, "equation": "R–PO(OH)₂ → RPO₃H* + ½ H₂", "notation": "* marks what is on the face, and a negative energy is downhill from the clean face and the gas. A tilt is from the face's normal, and the thickness runs from the clean face's highest atom to each molecule's highest, both other than H, and is averaged over the cell's molecules. The change of work function is that of the vacuum level over the face, against that under the slab.", "layers": [{"molecules_per_nm²": 3.54, "area_per_molecule_Å²": 28.3, "molecules_in_the_cell": 1, "k_points": "8×8", "energy_of_the_equation_per_molecule_eV": {"rev-vdW-DF2": -2.93, "r²SCAN+rVV10": -3.24, "optB88-vdW": -3.28, "BEEF-vdW": -2.59}, "energy_per_area_in_rev-vdW-DF2_eV_per_nm²": -10.4, "change_of_work_function_eV": {"rev-vdW-DF2": -1.02, "r²SCAN+rVV10": -1.16, "optB88-vdW": -0.97, "BEEF-vdW": -0.88}, "work_function_of_the_clean_slab_eV": {"rev-vdW-DF2": 5.11, "r²SCAN+rVV10": 5.02, "optB88-vdW": 5.06, "BEEF-vdW": 5.06}, "tilt_of_each_tail_degrees": [36], "thickness_Å": 10.8, "gauche_bonds_within_the_cell's_tails": 0, "each_molecule's_bonds_to_the_face_Å": ["O–W 2.17, O–W 2.25, O–W 2.40"], "packings_relaxed_with_the_potential": 240, "DFT's_other_packings_above_it_eV_per_molecule": [0.03, 0.05]}, {"molecules_per_nm²": 2.83, "area_per_molecule_Å²": 35.3, "molecules_in_the_cell": 1, "k_points": "6×8", "energy_of_the_equation_per_molecule_eV": {"rev-vdW-DF2": -2.85, "r²SCAN+rVV10": -3.11, "optB88-vdW": -3.17, "BEEF-vdW": -2.5}, "energy_per_area_in_rev-vdW-DF2_eV_per_nm²": -8.1, "change_of_work_function_eV": {"rev-vdW-DF2": -1.73, "r²SCAN+rVV10": -1.89, "optB88-vdW": -1.7, "BEEF-vdW": -1.62}, "work_function_of_the_clean_slab_eV": {"rev-vdW-DF2": 5.11, "r²SCAN+rVV10": 5.03, "optB88-vdW": 5.08, "BEEF-vdW": 5.07}, "tilt_of_each_tail_degrees": [55], "thickness_Å": 9.4, "gauche_bonds_within_the_cell's_tails": 0, "each_molecule's_bonds_to_the_face_Å": ["O–W 2.17, O–W 2.21, O–W 2.42"], "packings_relaxed_with_the_potential": 240, "DFT's_other_packings_above_it_eV_per_molecule": [0.04, 0.07]}, {"molecules_per_nm²": 2.36, "area_per_molecule_Å²": 42.4, "molecules_in_the_cell": 1, "k_points": "8×5", "energy_of_the_equation_per_molecule_eV": {"rev-vdW-DF2": -2.81, "r²SCAN+rVV10": -3.05, "optB88-vdW": -3.1, "BEEF-vdW": -2.43}, "energy_per_area_in_rev-vdW-DF2_eV_per_nm²": -6.6, "change_of_work_function_eV": {"rev-vdW-DF2": -1.69, "r²SCAN+rVV10": -1.83, "optB88-vdW": -1.67, "BEEF-vdW": -1.6}, "work_function_of_the_clean_slab_eV": {"rev-vdW-DF2": 5.06, "r²SCAN+rVV10": 4.99, "optB88-vdW": 5.05, "BEEF-vdW": 5.05}, "tilt_of_each_tail_degrees": [65], "thickness_Å": 8.7, "gauche_bonds_within_the_cell's_tails": 0, "each_molecule's_bonds_to_the_face_Å": ["O–W 2.15, O–W 2.25, O–W 2.37"], "packings_relaxed_with_the_potential": 236, "DFT's_other_packings_above_it_eV_per_molecule": [0.0, 0.01, 0.06]}], "between_the_densities": {"molecules_per_nm²_with_the_lowest_energy_per_molecule": {"rev-vdW-DF2": 3.54, "r²SCAN+rVV10": 3.54, "optB88-vdW": 3.54, "BEEF-vdW": 3.54}, "one_density_is_within_0.05_eV_of_the_lowest_in_every_method": true, "energy_of_each_added_molecule_eV": {"from 2.36 to 2.83 per nm²": {"rev-vdW-DF2": -3.1, "r²SCAN+rVV10": -3.4, "optB88-vdW": -3.5, "BEEF-vdW": -2.8}, "from 2.83 to 3.54 per nm²": {"rev-vdW-DF2": -3.3, "r²SCAN+rVV10": -3.8, "optB88-vdW": -3.7, "BEEF-vdW": -3.0}}, "note": "An added molecule's energy is a small difference between two layers, which magnifies their errors several times."}, "structure_of_one_layer": {"molecules_per_nm²": 3.54, "cell_Å": [[-5.476, 0.0, 0.0], [-0.913, -5.162, 0.0], [0.0, 0.0, 36.0]], "atoms_Å": ["W -3.65 -1.29 1.00 held", "W -2.74 0.00 3.24 held", "W -2.74 -3.87 5.49", "W -1.83 -2.58 7.60", "W -0.91 -1.29 1.00 held", "W 0.00 0.00 3.24 held", "W -5.47 -3.88 5.49", "W -4.58 -2.57 7.74", "W -2.74 -3.87 1.00 held", "W -1.83 -2.58 3.24 held", "W -0.91 -1.30 5.49", "W 0.01 0.02 7.74", "W -5.48 -3.87 1.00 held", "W -4.56 -2.58 3.24 held", "W -3.66 -1.28 5.48", "W -2.72 -0.03 7.66", "O -6.24 -4.88 9.97", "P -4.97 -4.15 10.42", "O -4.67 -2.75 9.90", "O -3.71 -5.15 10.06", "C -4.96 -4.05 12.22", "C -6.19 -3.32 12.77", "C -5.91 -2.85 14.19", "F -5.36 -3.88 14.92", "F -4.98 -1.82 14.15", "C -7.15 -2.34 14.96", "F -7.65 -1.26 14.26", "F -8.09 -3.34 14.94", "C -6.92 -1.91 16.45", "F -6.42 -2.97 17.14", "F -6.02 -0.88 16.47", "C -8.18 -1.43 17.23", "F -7.81 -1.10 18.48", "F -8.73 -0.35 16.64", "F -9.11 -2.42 17.30", "H -2.79 -4.80 10.22", "H -4.88 -5.07 12.64", "H -4.04 -3.50 12.49", "H -6.45 -2.44 12.16", "H -7.06 -4.00 12.79"]}, "run_times": ["rev-vdW-DF2 relaxation of a molecule in VASP, with the learned potential PET-MAD-S choosing the steps, 4 runs (25 atoms): 534 to 1,368 s each on 32 vCPUs (AMD EPYC, Intel Xeon).", "single points of a molecule in VASP, in rev-vdW-DF2, optB88-vdW, BEEF-vdW (25 atoms): 725 s on 32 vCPUs (AMD EPYC).", "single points of a molecule in VASP, in r²SCAN+rVV10 (25 atoms): 370 s on 32 vCPUs (AMD EPYC).", "rev-vdW-DF2 relaxation of a molecule in VASP, with the learned potential PET-MAD-S choosing the steps (2 atoms): 160 s on 8 vCPUs (AMD EPYC).", "single points of a molecule in VASP, in rev-vdW-DF2, optB88-vdW, BEEF-vdW (2 atoms): 206 s on 8 vCPUs (AMD EPYC).", "single points of a molecule in VASP, in r²SCAN+rVV10 (2 atoms): 183 s on 8 vCPUs (AMD EPYC).", "search over packings with the learned potential PET-MAD-S and D3, 18 runs (28 to 48 atoms): 100 to 515 s each on 16 vCPUs (AMD EPYC, Intel Xeon).", "rev-vdW-DF2 relaxation in VASP, with the learned potential PET-MAD-S choosing the steps, 19 runs (16 to 48 atoms): 684 to 3,981 s each on 16 vCPUs (AMD EPYC, Intel Xeon).", "single points in VASP, in rev-vdW-DF2, optB88-vdW, BEEF-vdW, 12 runs (16 to 48 atoms): 1,374 to 4,997 s each on 16 vCPUs (AMD EPYC, Intel Xeon).", "single points in VASP, in r²SCAN+rVV10, 6 runs (16 to 48 atoms): 2,468 to 5,257 s each on 32 vCPUs (AMD EPYC, Intel Xeon).", "single points in VASP, in rev-vdW-DF2, with spin, 3 runs (40 to 48 atoms): 1,072 to 1,792 s each on 16 vCPUs (AMD EPYC)."]}